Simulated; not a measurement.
{"material": "P6/mmm SrAg₅(11-21) on R-3c Al₂O₃(01-12)", "family": "metals on semiconductors and insulators", "design": {"substrate": "Al2O3", "film": "SrAg5", "fit": 1}, "method": "One abrupt interface between two stoichiometric slabs in vacuum, at 0 K, with the film strained to the substrate. Indices are on the axes of each space group's standard setting. Each crystal was relaxed beforehand in r²SCAN+rVV10 in VASP. The learned potential PET-MAD ranked its faces and endings, and with D3 chose the arrangement, and but for magnetic metals and some other magnets set the film's thinning and inner displacements and each slab's far face, which DFT holds as they are. r²SCAN+rVV10 in our DFT code (PAW, 480 eV, dipole correction) relaxed up to 6 Å on each side of the interface, and the same atoms of each slab alone, for up to three pairs of endings. The values are those of the pair with the highest work of separation less the cost of its two cuts, which is the potential's less what the bare slabs gain in DFT. Band edges are those of the unstrained bulk crystals in HSE06, plus any spin–orbit shift from r²SCAN in VASP, lined up by the atoms' potentials in each slab's middle, and followed to the interface along any field there.", "check_against_measurements": {"summary": "The barriers were compared with published measurements on 249 pairs, whatever face was measured and with a pair's two barriers related by its measured gap, and were 0.45 eV off for electrons and 0.53 for holes (root mean square), with the largest misses on wide gaps. Their differences between two substrates under one metal beat predicting none, though for electrons only narrowly without the gaps of over 5 eV, but those between two metals on one substrate didn't: they were 0.44 eV off against 0.38, though 70% of those measured at 0.2 eV or more had the right sign. The works were compared with those of 62 pairs, mostly from liquid drops on ceramics or glass and then raised by 28% (the median by which the solid metals' calculated surface energies exceed their liquids' measured surface tensions), and were 0.76 J/m² too high on average, most of all on nitrides, SiC and diamond, and their differences were worse than predicting none (1.04 against 0.54 J/m²). The dipole is unchecked. Where two metals' barriers were calculated to differ by 0.65 eV or more, the measured difference was typically a third of that, so a ranking of metals is the calculation's, and may not hold in real contacts. The 25 electron barriers that were calculated at 0.6 eV or less, with 1.5 eV or more for holes, were 0.5 eV too low on average. About a fifth of the library was added after this comparison: most of its magnets, ordered alloys and semimetals, every crystal of over 24 atoms, and those with Pr, Nd or a noble gas. Eleven electron barriers with those metals, seven of them Cr's, were then 0.77 eV off, or 0.43 without Cr on BN, which was 2.2 eV too low. Three more were stopped unfinished.", "properties": {"electron barrier": {"bar": "missed, with an error in a change of substrate of 0.63 eV, against a bar of 0.40 and 1.31 for predicting no change", "least_change_taken_as_resolved": "0.65 eV"}, "hole barrier": {"bar": "missed, with an error in a change of substrate of 0.80 eV, against a bar of 0.40 and 1.71 for predicting no change", "least_change_taken_as_resolved": "0.8 eV"}}, "failed": {"a barrier's change between two metals on one substrate": "an error of 0.44 eV, against a bar of 0.40 and 0.38 for predicting no change", "work of separation": "an error in a change of 1.04 J/m², against a bar of 0.45 and 0.54 for predicting no change"}}, "known_limit": "Against measurements of liquid metals on crystals with a gap, this method's works of separation did worse than predicting no change. They are those of ideal, clean faces, and can be many times the measured ones, above all on diamond, SiC and nitrides. Our DFT code often warns that a k-mesh, which is shifted off Γ, lacks the crystal's symmetry. For 107 bulk crystals with that warning, the HSE06 gaps were within 0.1 eV of VASP's. Its effect on the slabs is untested.", "warnings": ["Nothing tests how far the two crystals would react in time, or whether this interface could be grown. Other faces, endings or oxygen contents can give very different values."], "substrate": {"formula": "Al2O3", "space_group": "R-3c", "lattice_lengths_A": [4.749, 4.749, 12.952], "face": "(01-12)", "cells_in_the_ending": 1, "outer_planes_before_relaxing": "O₂, Al₂ at 0.4 Å, O₂ at 1.1 Å, Al₂ at 1.8 Å", "on_the_relaxed_bare_face": "each element's outermost atom lies at a depth of 0.0 Å for O and 0.4 Å for Al", "hse06_gap_eV": 8.2, "r2scan_rvv10_gap_without_spin_orbit_coupling_eV": 7.18, "spin_orbit_coupling_included": false, "bare_ionisation_energy_eV": 8.26, "bare_electron_affinity_eV": 0.06}, "film": {"formula": "SrAg5", "space_group": "P6/mmm", "lattice_lengths_A": [5.697, 5.697, 4.548], "face": "(11-21)", "cells_in_the_ending": 1, "outer_planes_before_relaxing": "SrAg₄, Ag at 1.2 Å, SrAg₄ at 2.4 Å", "on_the_relaxed_bare_face": "each element's outermost atom lies at a depth of 0.0 Å for Ag and 0.1 Å for Sr", "note": "The lattice lengths are the unstrained crystal's, and the bare levels the strained film's.", "bare_work_function_eV": 3.61}, "fit": "1 cell of SrAg₅(11-21) on 2 of Al₂O₃(01-12), with [1-213] along [20-2-1], in 48.6 Å² and 130 atoms; the film is strained by −3.7% and −4.7% in the plane and +4.7% along its normal", "values": {"electron_barrier_eV": 3.64, "hole_barrier_eV": 4.56, "work_of_separation_J_per_m2": 1.07, "shortest_distance_across_A": 2.42, "interface_dipole_eV": -0.09}, "standard_errors": {}, "definitions": {"electron_barrier_eV": "The substrate's conduction edge less the Fermi level.", "hole_barrier_eV": "The Fermi level less the substrate's valence edge.", "work_of_separation_J_per_m2": "The energy to part the interface into two relaxed slabs, with the film still strained.", "shortest_distance_across_A": "The shortest distance between an atom of the substrate and one of the film.", "interface_dipole_eV": "How far joining raises the film's levels against the substrate's, from where a common vacuum level puts them."}, "search": ["the learned potential PET-MAD, with D3's dispersion, relaxed 32 placings of 2 pairs of endings, and has a work of separation of 1.06 J/m² for this one", "Al₂O₃ ends, before relaxing and in one cell of its face, in O₂, Al₂ at 0.4 Å, O₂ at 1.1 Å, Al₂ at 1.8 Å", "SrAg₅ ends, before relaxing and in one cell of its face, in SrAg₄, Ag at 1.2 Å, SrAg₄ at 2.4 Å"], "other_endings": ["in the same DFT with SrAg₅ ending in Ag, SrAg₄ at 1.2 Å, Ag at 2.4 Å, which ranks 0.22 J/m² behind: electron barrier 3.71 eV, hole barrier 4.48 eV, dipole −0.04 eV and work of separation 0.85 J/m², with a bare work function of 3.73 eV for SrAg₅ and Ag–O nearest across (its joined cell's furthest atom, of Ag, moved 0.56 Å)"], "bonding": "shortest distance across 2.42 Å (Sr–O, the film's atom first); contacts within 1.17 times their covalent radii and 0.7 Å of both atoms' shortest: Sr–O 4.1 per nm² at 2.42–2.64 Å, Ag–Al 8.2 per nm² at 2.74–3.04 Å, Sr–Al 2.1 per nm² at 3.09 Å", "structure": {"cell_A": [[4.749, 5.115, 0.0], [-4.749, 5.115, 0.0], [0.0, 0.0, 43.2]], "symbols": "O O Al Al O O Al Al O O O O Al Al O O Al Al O O O O Al Al O O Al Al O O O O Al Al O O Al Al O O O O Al Al O O Al Al O O O O Al Al O O Al Al O O O O Al Al O O Al Al O O O O Al Al O O Al Al O O O O Al Al O O Al Al O O O O Al Al O O Al Al O O Ag Sr Ag Ag Ag Ag Ag Sr Ag Ag Ag Ag Ag Sr Ag Ag Ag Ag Ag Sr Ag Ag Ag Ag Ag Sr Ag Ag Ag Ag", "substrate_atoms": 100, "positions_from_the_learned_potential_A": [[-1.61, 6.13, 6.94], [-0.77, 8.69, 6.94], [-0.13, 5.24, 7.35], [-2.24, 7.79, 7.35], [1.44, 4.15, 7.86], [0.93, 1.6, 7.86], [-2.39, 5.59, 8.63], [0.02, 3.03, 8.63], [4.01, 4.85, 9.08], [-1.64, 7.41, 9.08], [0.74, 3.12, 10.36], [-3.11, 5.68, 10.36], [-2.37, 7.46, 10.74], [-0.0, 10.02, 10.74], [-0.92, 6.35, 11.45], [3.29, 3.79, 11.45], [0.0, 2.68, 12.16], [-2.37, 5.23, 12.16], [1.65, 1.91, 12.51], [0.73, 4.47, 12.51], [-1.65, 5.32, 13.86], [-0.73, 7.88, 13.86], [-0.0, 9.67, 14.21], [-2.37, 7.11, 14.21], [1.45, 3.44, 14.92], [-3.83, 6.0, 14.92], [2.37, 4.88, 15.63], [0.0, 2.32, 15.63], [-0.73, 9.23, 15.99], [-1.65, 6.67, 15.99], [0.73, 2.41, 17.33], [1.65, 4.97, 17.33], [-2.37, 6.76, 17.69], [-0.0, 9.32, 17.69], [-0.92, 5.64, 18.39], [-1.45, 8.2, 18.39], [0.0, 1.97, 19.09], [2.37, 4.52, 19.1], [-3.11, 6.32, 19.48], [0.73, 3.76, 19.47], [3.1, 4.58, 20.78], [-0.74, 7.16, 20.78], [-0.01, 8.97, 21.18], [-2.39, 6.4, 21.19], [1.45, 2.71, 21.97], [-3.83, 5.28, 21.96], [2.41, 4.23, 22.58], [-0.08, 1.65, 22.58], [-0.82, 8.4, 22.98], [-1.58, 5.89, 22.92], [3.14, 6.13, 6.94], [-0.77, 3.57, 6.94], [4.61, 5.24, 7.35], [-2.24, 2.68, 7.35], [-3.3, 4.15, 7.86], [0.93, 6.71, 7.86], [2.36, 5.59, 8.63], [0.02, 8.15, 8.63], [-0.73, 4.85, 9.08], [-1.64, 2.29, 9.08], [0.74, 8.23, 10.36], [1.64, 5.68, 10.36], [2.38, 7.46, 10.74], [-0.0, 4.91, 10.74], [-0.92, 1.23, 11.45], [-1.45, 3.79, 11.45], [0.0, 7.79, 12.16], [2.37, 5.23, 12.16], [1.65, 7.02, 12.51], [-4.02, 4.47, 12.51], [3.1, 5.32, 13.86], [-0.73, 2.76, 13.86], [-0.0, 4.55, 14.21], [2.37, 7.11, 14.21], [1.45, 8.55, 14.92], [0.92, 6.0, 14.92], [-2.37, 4.88, 15.63], [0.0, 7.44, 15.63], [-0.73, 4.11, 15.99], [3.1, 6.67, 15.99], [0.73, 7.53, 17.33], [-3.1, 4.97, 17.33], [2.37, 6.76, 17.69], [-0.0, 4.2, 17.69], [3.83, 5.64, 18.39], [-1.46, 3.09, 18.39], [-0.0, 7.09, 19.09], [-2.38, 4.53, 19.1], [1.65, 6.32, 19.47], [0.73, 8.88, 19.48], [-1.66, 4.61, 20.79], [-0.71, 2.04, 20.77], [-0.02, 3.83, 21.18], [2.39, 6.4, 21.16], [1.43, 7.84, 21.92], [0.92, 5.27, 21.87], [-2.3, 4.2, 22.58], [-0.03, 6.73, 22.48], [-0.77, 3.34, 22.87], [3.12, 5.9, 22.85], [2.9, 3.4, 36.26], [2.9, 6.49, 35.13], [-0.36, 6.47, 35.17], [-3.33, 6.47, 35.18], [0.5, 9.04, 35.06], [0.56, 3.92, 35.06], [-1.84, 4.58, 33.87], [-1.84, 7.9, 32.67], [-0.31, 2.75, 32.56], [1.37, 7.86, 32.56], [0.5, 5.32, 32.59], [-4.18, 5.32, 32.59], [2.91, 5.95, 31.36], [-1.84, 4.09, 30.09], [-0.28, 9.21, 30.09], [1.34, 4.09, 30.09], [0.53, 1.53, 30.09], [0.53, 6.65, 30.1], [-1.84, 7.35, 28.82], [2.84, 5.47, 27.65], [-0.34, 5.47, 27.57], [-3.4, 5.46, 27.54], [0.54, 8.02, 27.51], [0.48, 2.93, 27.68], [-1.81, 3.57, 26.29], [-1.75, 7.01, 25.05], [-0.11, 1.59, 25.35], [1.71, 6.72, 24.82], [0.68, 4.25, 25.07], [0.67, 9.3, 24.91]], "relaxed_positions_A": [[-1.61, 6.13, 6.94], [-0.77, 8.69, 6.94], [-0.13, 5.24, 7.35], [-2.24, 7.79, 7.35], [1.44, 4.15, 7.86], [0.93, 1.6, 7.86], [-2.39, 5.59, 8.63], [0.02, 3.03, 8.63], [4.01, 4.85, 9.08], [-1.64, 7.41, 9.08], [0.74, 3.12, 10.36], [-3.11, 5.68, 10.36], [-2.37, 7.46, 10.74], [-0.0, 10.02, 10.74], [-0.92, 6.35, 11.45], [3.29, 3.79, 11.45], [0.0, 2.68, 12.16], [-2.37, 5.23, 12.16], [1.65, 1.91, 12.51], [0.73, 4.47, 12.51], [-1.65, 5.32, 13.86], [-0.73, 7.88, 13.86], [0.0, 9.67, 14.21], [-2.37, 7.11, 14.21], [1.45, 3.44, 14.92], [-3.83, 6.0, 14.92], [2.37, 4.88, 15.63], [0.0, 2.32, 15.63], [-0.73, 9.23, 15.99], [-1.65, 6.67, 15.99], [0.73, 2.41, 17.33], [1.65, 4.97, 17.33], [-2.37, 6.76, 17.69], [0.0, 9.32, 17.69], [-0.92, 5.64, 18.39], [-1.45, 8.2, 18.39], [0.0, 1.97, 19.09], [2.37, 4.52, 19.1], [-3.11, 6.32, 19.48], [0.73, 3.75, 19.47], [3.1, 4.58, 20.78], [-0.74, 7.16, 20.78], [-0.01, 8.97, 21.2], [-2.39, 6.4, 21.19], [1.45, 2.71, 21.97], [-3.82, 5.27, 21.97], [2.41, 4.23, 22.6], [-0.09, 1.65, 22.58], [-0.81, 8.41, 22.99], [-1.59, 5.89, 22.93], [3.14, 6.13, 6.94], [-0.77, 3.57, 6.94], [4.61, 5.24, 7.35], [-2.24, 2.68, 7.35], [-3.3, 4.15, 7.86], [0.93, 6.71, 7.86], [2.36, 5.59, 8.63], [0.02, 8.15, 8.63], [-0.73, 4.85, 9.08], [-1.64, 2.29, 9.08], [0.74, 8.23, 10.36], [1.64, 5.68, 10.36], [2.38, 7.46, 10.74], [-0.0, 4.91, 10.74], [-0.92, 1.23, 11.45], [-1.45, 3.79, 11.45], [0.0, 7.79, 12.16], [2.37, 5.23, 12.16], [1.65, 7.02, 12.51], [-4.02, 4.47, 12.51], [3.1, 5.32, 13.86], [-0.73, 2.76, 13.86], [0.0, 4.55, 14.21], [2.37, 7.11, 14.21], [1.45, 8.55, 14.92], [0.92, 6.0, 14.92], [-2.37, 4.88, 15.63], [0.0, 7.44, 15.63], [-0.73, 4.11, 15.99], [3.1, 6.67, 15.99], [0.73, 7.53, 17.33], [-3.1, 4.97, 17.33], [2.37, 6.76, 17.69], [0.0, 4.2, 17.69], [3.83, 5.64, 18.39], [-1.46, 3.09, 18.39], [-0.0, 7.09, 19.1], [-2.38, 4.53, 19.1], [1.65, 6.32, 19.47], [0.73, 8.87, 19.48], [-1.66, 4.6, 20.78], [-0.72, 2.03, 20.76], [-0.01, 3.82, 21.18], [2.39, 6.39, 21.17], [1.43, 7.84, 21.92], [0.92, 5.27, 21.88], [-2.29, 4.19, 22.55], [-0.04, 6.73, 22.48], [-0.77, 3.35, 22.87], [3.11, 5.91, 22.86], [2.91, 3.38, 36.29], [2.91, 6.47, 35.16], [-0.35, 6.46, 35.2], [-3.32, 6.46, 35.2], [0.5, 9.02, 35.08], [0.57, 3.9, 35.08], [-1.84, 4.57, 33.9], [-1.84, 7.88, 32.7], [-0.3, 2.73, 32.59], [1.37, 7.84, 32.59], [0.5, 5.3, 32.62], [-4.18, 5.3, 32.62], [2.91, 5.93, 31.38], [-1.84, 4.07, 30.12], [-0.27, 9.19, 30.12], [1.35, 4.07, 30.12], [0.54, 1.52, 30.12], [0.53, 6.63, 30.12], [-1.84, 7.35, 28.83], [2.84, 5.42, 27.6], [-0.33, 5.47, 27.6], [-3.41, 5.47, 27.55], [0.57, 8.0, 27.56], [0.46, 2.92, 27.72], [-1.81, 3.59, 26.3], [-1.71, 7.04, 25.06], [-0.1, 1.64, 25.32], [1.68, 6.73, 24.82], [0.71, 4.26, 25.11], [0.64, 9.33, 24.98]], "largest_force_eV_per_A": 0.017}, "run_times": ["structure search with the learned potential PET-MAD and D3 (130 atoms): 427 s on 16 vCPUs (AMD EPYC).", "r²SCAN+rVV10 potentials and edges of a bulk crystal in our DFT code (10 atoms): 8 s on 16 vCPUs (AMD EPYC).", "HSE06 band edges of a bulk crystal in our DFT code (10 atoms): 20 s on 16 vCPUs (Intel Xeon).", "r²SCAN+rVV10 relaxation of a slab in our DFT code, 5 runs (30 to 130 atoms): 20 to 130 s each on 16 vCPUs (AMD EPYC, Intel Xeon).", "r²SCAN+rVV10 single point of a slab in our DFT code, 5 runs (30 to 130 atoms): 72 to 391 s each on 16 vCPUs (AMD EPYC, Intel Xeon)."]}